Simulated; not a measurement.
{"property": "local vibrational modes of a defect", "host": "α-Al₂O₃", "formula": "Al2O3", "defect": "C on a site of O paired with Ga on a site of Al", "symbol": "C_O–Ga_Al", "charge": "-1", "space_group_of_the_host": "R-3c", "series": ["Local modes of C on a site of O paired with another defect, in α-Al₂O₃", "Local modes of C_O–Ga_Al in α-Al₂O₃, by charge", "Local modes of C_O–Ga_Al(-1) across hosts"], "method": "Every value is calculated by DFT, and not measured, in the plane-wave PAW program VASP 6.6.1, and is in the meta-GGA r²SCAN unless it's under another method's name. The cell has 80 sites, on the lattice of r²SCAN in our DFT code, with one mean-value k-point, a cutoff of 500 eV and the PAW files Al, C_GW_new, Ga_d_GW and O_GW_new. Its charge has a uniform background, and its forces no correction for that. Each run began with a rough one in PBEsol, from neutral atoms, whose mismatch in charge can set off a BRMIX warning there. The form and spin that it starts from were the lowest at this charge in HSE06, in a search of many sites, shapes and spins in our DFT code, on an earlier build, in which this charge is stable for some Fermi levels. That leaves out states whose carrier spreads into the host's bands. Such a search misses a lower form in about 4% of cases. r²SCAN relaxed that start, and moved the light atom (C#1) by ±0.02 Å along three axes. The other force constants began as the perfect supercell's in r²SCAN, with guessed springs for new bonds. Those that a local mode needs were then calculated, by further moves along it, until at least 95% of it lay along calculated moves. That analysis is by our own code. To compare methods, the screened hybrid HSE06 and the GGAs PBEsol and RPBE were each set to relax the defect in that cell, and to move it there along the highest of those modes, up to three (only the highest of a degenerate set), allowing for a small change in their shape. All keep that one lattice. Each method's own would change its values. There is no dispersion term, spin–orbit coupling, temperature or zero-point expansion of the lattice.", "lab_check": "For modes of heavier atoms, r²SCAN passed a check against 45 measured lines in semiconductors, with none in an oxide. It found no mode for one. Its harmonic values of the rest were 2.0% off on average and 9% at worst, and its changes between defects in one host were 8% off, with the right sign in 269 of the 270 that were over 3%. HSE06 was about 2% off, and PBEsol and RPBE 3 to 4% too low. Over both H and heavier atoms, 45 isotope shifts were 4.6% off. Most of the measured lines were read in abstracts, reviews and tables, and no mode in a gap of the host's bands was among them.", "known_error": "In 95 defects in oxides, nitrides and other crystals with wide gaps, a cell of about twice this size changed local modes by 0.5% on average and 2.6% at most, but for one that relaxed otherwise. A 2×2×2 k-mesh changed those of about 120 defects by 0.2% on average and 3% at most. Harder PAW files at 950 eV changed 115 defects' modes by 0.5% on average and 7% at most. Moving every atom changed three defects' by at most 0.2%. A mode near a band's edge can count as local in one cell and not in another, and one can be missed if it's weakly localised, above all in a gap, or if it lies mostly on a displaced neighbour. Under 1,000 cm⁻¹ HSE06's values, which come from its forces, are now and then rough. ", "definitions": "A local mode here lies outside the perfect crystal's phonon bands (over 1% above their top, or in a gap and 2.5% clear of them), and has at least 30% of its kinetic energy on the light atoms and their neighbours. The defect's other atoms may have modes of their own, which are given apart, and only where they were calculated and lie over 2% above the bands. The point group is that of the atoms within about 3 Å of the defect, to 0.05 Å. Modes that it makes degenerate are given as one, at their mean, since the cell's shape and its k-points can split them, and can lower the point group too. Wavenumbers are harmonic unless they're called anharmonic, and are for each element's commonest isotope. Whether a mode shows in infrared absorption or Raman scattering isn't calculated. A light atom's force constants and own wavenumbers are with every other atom held, along its three principal axes, and aren't lines of a spectrum. Its quartiles are those of the wavenumbers among which its kinetic energy along that axis is shared once all atoms move. Inside the host's bands these are rough, since they rest mostly on the perfect crystal's force constants, and are no sharp lines. A small v is a vacancy.", "structure_in_r²SCAN": {"shape": "One Ga lies on a 6-fold site of Al, with 1 C at 1.85 Å and 5 O at 1.92 to 2.18 Å. One C lies on a 4-fold site of O, with 1 Ga at 1.85 Å and 3 Al at 1.88 to 1.97 Å. Those two atoms are 1.85 Å apart.", "point_group": "C1", "atoms_Å": {"C#1": "0.000 0.000 0.000", "Ga#2": "0.756 -1.520 -0.741", "Al#3": "-1.657 -0.151 0.882", "Al#4": "0.706 1.291 1.307", "Al#5": "0.841 1.213 -1.311"}, "largest_force_left_eV/Å": 0.007}, "electrons_in_r²SCAN": {"net_spin_μB": 1, "moments_in_the_atoms'_spheres_μB": {"C#1": 0.43}, "least_gap_within_one_spin_at_the_k_point_eV": 2.25, "energies_of_other_net_spins_above_it_unrelaxed_eV": {"3 μB": 6.11}}, "top_of_the_host's_phonon_bands_in_r²SCAN": "877 cm⁻¹, from the force constants of a perfect cell of 190 sites. Those lack the long-range field of the longest longitudinal optical waves, which may lie higher, or in a gap. Without that field a gap among the optical bands can also close, and a mode in it then isn't listed.", "local_modes": [{"r²SCAN_wavenumber_cm⁻¹": 979, "degeneracy": 1, "lies": "12% above the host's phonon bands", "shares_of_its_kinetic_energy": {"C#1": 0.82, "Al#3": 0.07, "Ga#2": 0.03}, "moves_for_a_longest_of_1": {"C#1": "0.62 -0.49 -0.61", "Ga#2": "-0.03 0.06 0.03", "Al#3": "-0.17 -0.01 0.09", "Al#4": "0.02 0.05 0.05"}, "changes_of_bonds_with_those_moves": {"C#1–Ga#2": -0.98, "C#1–Al#3": 0.98, "C#1–Al#4": 0.58, "C#1–Al#5": -0.41}, "direction_of_C#1's_move": "52° from the c axis", "isotopes_in_r²SCAN": [{"change": "¹³C in place of ¹²C at C#1", "wavenumber_cm⁻¹": 948, "shift_cm⁻¹": -31.0}], "by_method_cm⁻¹": {"r²SCAN": 979, "HSE06": 974, "PBEsol": 962, "RPBE": 974, "r²SCAN on a shifted 2×2×2 k-mesh": 980}, "methods'_range_as_%_of_their_mean": 1.8}], "light_atoms_in_r²SCAN": [{"atom": "C#1", "neighbours_Å": {"Ga#2": 1.853, "Al#3": 1.883, "Al#4": 1.968, "Al#5": 1.974}, "principal_axes": [{"axis": "0.57 -0.57 -0.59", "force_constant_eV/Å²": 36.9, "own_wavenumber_cm⁻¹": 914, "quartiles_cm⁻¹": [980, 980, 980]}, {"axis": "0.62 0.77 -0.16", "force_constant_eV/Å²": 27.5, "own_wavenumber_cm⁻¹": 790, "quartiles_cm⁻¹": [740, 880, 880]}, {"axis": "-0.55 0.28 -0.79", "force_constant_eV/Å²": 13.0, "own_wavenumber_cm⁻¹": 543, "quartiles_cm⁻¹": [420, 520, 650]}]}], "bonds_by_method_Å": {"C#1–Ga#2": {"r²SCAN": 1.853, "HSE06": 1.855, "PBEsol": 1.848, "RPBE": 1.849, "r²SCAN on a shifted 2×2×2 k-mesh": 1.852}}, "host_crystal": {"primitive_cell_Å": ["-4.7596 0.0000 0.0000", "2.3798 -4.1219 0.0000", "-2.3798 1.3740 4.3321"], "supercell_matrices": {"80 sites": [[-2, -2, 0], [-2, 0, 0], [0, 0, -2]]}}, "run_times": ["r²SCAN relaxation, force constants and local modes, in VASP, in the small cell (80 atoms): 1,897 s on 16 vCPUs (AMD EPYC).", "HSE06 relaxation and displacements, in VASP, in the small cell (80 atoms): 1,056 s on 32 vCPUs (AMD EPYC).", "PBEsol relaxation and displacements, in VASP, in the small cell (80 atoms): 331 s on 16 vCPUs (AMD EPYC).", "RPBE relaxation and displacements, in VASP, in the small cell (80 atoms): 471 s on 16 vCPUs (AMD EPYC).", "r²SCAN relaxation and displacements, in VASP, in the small cell, on a 2×2×2 k-mesh (80 atoms): 2,704 s on 16 vCPUs (Intel Xeon).", "r²SCAN single point at another spin, in VASP, in the small cell (80 atoms): 100 s on 16 vCPUs (AMD EPYC)."]}